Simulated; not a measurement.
{"property": "nucleation of a metal on a surface: a small cluster, flat against heaped", "metal": "Zn", "atoms": 6, "substrate": "monolayer 1T-HfS₂", "series": ["Zn clusters on monolayer 1T-HfS₂, by the number of atoms", "Clusters of 6 atoms on monolayer 1T-HfS₂, by the metal", "Clusters of 6 Zn atoms, by the substrate"], "slab": "It's one free-standing layer. Its cell has 48 atoms.", "method": "Plane-wave PAW DFT, with a dipole correction, a 2×2 k-mesh and 0.03 eV of Gaussian smearing, from which the energies are extrapolated to none. r²SCAN+rVV10 (cutoff 450 eV) chose the structures. PBEsol (420 eV) and rev-vdW-DF2 (420 eV) relaxed those again wherever they give a value, with no wider search. Each of these has its own lattice constant. HSE06+D3(BJ) (420 eV) gives single points on r²SCAN+rVV10's structures. In the DFT code each final energy had a search for lower electronic states with collinear spins, which doesn't try every magnetic order. There is no spin–orbit, zero-point or thermal term, and no vibrations were calculated. The free atom is in each method's lowest state, which needn't be the real atom's.", "search": "The learned potentials PET-MAD-S v1.6.0 and PET-OMat-S v1.0.0 (with D3) and a third one relaxed 490 random, grown and altered starts, and any that split or came within 4.3 Å of its periodic image was dropped. r²SCAN+rVV10 at 450 eV on a 1×1 k-mesh shifted off Γ began to relax 20 of their low structures, and went on with 7, of which 3 had the full settings. A potential also chose some of the relaxations' steps, but every structure here ends on DFT's own forces (at most 0.06 eV/Å, or 0.08 in the other relaxed methods).", "definitions": "A cluster is heaped if an atom sits on top of others, or stands over 1.2 Å above one and clearly further from the slab, so an upright one counts. Any other is called flat, and can be tilted, puckered or even three-dimensional. Either may be a saddle. One under which a bond of the slab has parted counts apart, as reacted. Reactions, alloying and defects weren't searched for. But for their difference, the energies are of the lower of flat and heaped, and a positive binding is a gain.", "known_errors": "This method missed our own marks against measurements. In r²SCAN+rVV10, dimers' binding on metals had a median error of 47% (0.09 eV; always guessing the measured median gives 34%), too strong in 6 of 14, with the right sign in 10 of 11 changes over 0.1 eV. Lone atoms' binding, nearly all on metals, had a median error of 26% (0.53 eV; always guessing the measured median gives 15%), too strong in 21 of 26, with the right sign in 48 of 62 changes over 0.1 eV. Whether the flat cluster of six is the lower gave the observed wetting in 50 of 59 pairs, and wrongly said 'wets' in 9 and 'does not wet' in 0, while guessing that metals alone are wetted gets 50. No nitride, silica or passivated face was among these. A search of twice the effort from another seed, on 25 random pairs of this sort, ended over 0.1 eV lower for 8 of 129 structures and as much higher for 1 (by at most 1.2 eV, or 11% of that one's binding against free atoms). It found 6 forms that the first hadn't, and missed 3. With a denser mesh (and a metal one layer thicker) or a wider sheet, the binding per atom of 12 clusters of four against free atoms moved by at most 0.09 eV (2%). Heaped less flat moved by at most 0.11 eV (10% of its mean size), but for one case whose new search missed the lowest heap, by 2.0 eV.", "doubts": ["Some of these results are doubtful; see the notes after them."], "energies_eV": {"heaped less flat, for the whole cluster (positive if flat is lower)": {"r²SCAN+rVV10": 0.4, "PBEsol": 0.29, "rev-vdW-DF2": 0.46, "HSE06+D3(BJ)": 0.43}, "binding per atom, against lone adatoms": {"r²SCAN+rVV10": 0.65, "PBEsol": 0.6, "rev-vdW-DF2": 0.38, "HSE06+D3(BJ)": 0.37}, "binding of the last atom, against a lone adatom": {"r²SCAN+rVV10": 0.86, "PBEsol": 0.75, "rev-vdW-DF2": 0.59}, "energy per atom over the bulk metal": {"r²SCAN+rVV10": 0.86, "PBEsol": 0.75, "rev-vdW-DF2": 0.56}, "binding per atom, against free atoms": {"r²SCAN+rVV10": 0.83, "PBEsol": 0.83, "rev-vdW-DF2": 0.54, "HSE06+D3(BJ)": 0.74}, "binding against two clusters, of 4 and 2 atoms": {"r²SCAN+rVV10": 1.09, "PBEsol": 0.81, "rev-vdW-DF2": 0.89, "HSE06+D3(BJ)": 1.03}, "binding against two clusters, of 3 and 3 atoms": {"r²SCAN+rVV10": 0.62, "PBEsol": 0.19, "rev-vdW-DF2": 0.68}}, "agreement_on_the_sign": {"heaped less flat, for the whole cluster (positive if flat is lower)": "all 4 methods agree", "binding per atom, against lone adatoms": "all 4 methods agree"}, "structures_in_r²SCAN+rVV10": {"surface_cell_ang": [[14.53, 0.0], [7.27, 12.59]], "flat": {"shape": "planar", "raised_atoms": 0, "distances_between_neighbours_ang": [2.43, 2.43, 2.44, 2.45, 2.45, 2.45], "each_atom's_nearest_in_the_slab_ang": ["S 2.56", "S 2.55", "S 2.56", "S 2.56", "S 2.56", "S 2.55"], "heights_over_the_clean_slab's_highest_atom_but_H_ang": [2.27, 2.27, 2.29, 2.27, 2.29, 2.27], "largest_move_of_a_slab_atom_but_H_ang": 0.1, "bader_charge_e": 1.45, "atoms'_Hirshfeld_moments_muB": [0.0, 0.0, 0.0, 0.0, 0.0, 0.0], "moment_of_the_cell_muB": 0.0, "work_function_eV": 4.3, "binding_within_the_cluster_lifted_off_and_frozen_eV": 0.46, "binding_of_that_frozen_cluster_to_the_slab_eV": 4.52, "distance_to_its_periodic_image_ang": 9.6, "atoms_from_its_middle_ang": ["Zn -2.44 0.00 -0.01", "Zn 1.23 -2.12 -0.01", "Zn 2.44 0.00 0.01", "Zn -1.22 -2.11 -0.01", "Zn 1.21 2.11 0.01", "Zn -1.22 2.12 -0.01"], "nearest_slab_atoms_ang": ["S 1.78 -3.14 -2.27", "S -1.82 3.11 -2.27", "S -1.81 -3.14 -2.28", "S -3.62 0.00 -2.28", "S 1.79 3.11 -2.27", "S 3.59 0.00 -2.27", "S -0.01 -0.01 -2.28"]}, "heaped": {"shape": "three-dimensional", "raised_atoms": 2, "distances_between_neighbours_ang": [2.39, 2.46, 2.46, 2.46, 2.59, 2.61, 2.62, 2.68], "each_atom's_nearest_in_the_slab_ang": ["S 3.53", "S 3.18", "S 2.52", "S 2.39", "S 4.90", "S 2.41, S 2.75"], "heights_over_the_clean_slab's_highest_atom_but_H_ang": [3.42, 2.72, 2.14, 1.87, 4.69, 1.66], "largest_move_of_a_slab_atom_but_H_ang": 0.19, "bader_charge_e": 1.38, "atoms'_Hirshfeld_moments_muB": [0.0, 0.0, 0.0, 0.0, 0.0, 0.0], "moment_of_the_cell_muB": 0.0, "work_function_eV": 4.32, "binding_within_the_cluster_lifted_off_and_frozen_eV": 1.24, "binding_of_that_frozen_cluster_to_the_slab_eV": 3.33, "distance_to_its_periodic_image_ang": 9.0, "atoms_from_its_middle_ang": ["Zn 0.37 1.29 0.67", "Zn -1.46 -0.19 -0.03", "Zn 0.97 -0.98 -0.61", "Zn 2.28 1.23 -0.88", "Zn 1.37 -0.57 1.94", "Zn -3.53 -0.77 -1.09"], "nearest_slab_atoms_ang": ["S 3.81 1.42 -2.71", "S -5.12 -1.69 -2.66", "S 2.01 -1.69 -2.80", "S -3.33 1.40 -2.77", "S -1.53 -1.69 -2.83", "S 0.25 1.40 -2.86"]}}, "states_in_HSE06+D3(BJ)": {"flat": {"moment_of_the_cell_muB": 1.0, "work_function_eV": 4.11}, "heaped": {"moment_of_the_cell_muB": 1.0, "work_function_eV": 4.12}, "clean slab": {"band_edges_from_the_vacuum_on_a_3x3_mesh_through_Gamma_eV": [-7.02, -4.89]}, "D3's_part_of_heaped_less_flat_which_can_jump_with_coordination_eV": 0.28}, "lone_adatom": {"binding_against_the_free_atom_eV": {"r²SCAN+rVV10": 0.18, "PBEsol": 0.23, "rev-vdW-DF2": 0.16, "HSE06+D3(BJ)": 0.38}, "in_r²SCAN+rVV10": {"each_atom's_nearest_in_the_slab_ang": ["S 3.27"], "heights_over_the_clean_slab's_highest_atom_but_H_ang": [2.53], "largest_move_of_a_slab_atom_but_H_ang": 0.03, "bader_charge_e": 0.11, "atoms'_Hirshfeld_moments_muB": [0.0], "moment_of_the_cell_muB": 0.0, "highest_filled_and_lowest_empty_level_on_the_mesh_from_the_vacuum_eV": [-5.91, -5.09]}}, "free_atom's_unpaired_electrons": {"r²SCAN+rVV10": 0.0, "PBEsol": 0.0, "rev-vdW-DF2": 0.0, "HSE06+D3(BJ)": 0.0}, "bulk_metal_cohesive_energy_eV": {"r²SCAN+rVV10": 1.69, "PBEsol": 1.58, "rev-vdW-DF2": 1.1}, "clean_slab_in_r²SCAN+rVV10": {"band_edges_from_the_vacuum_on_a_3x3_mesh_through_Gamma_eV": [-6.71, -5.08]}, "other_runs": "Those of the lone adatom, the clean slab and the other references are in this pair's record of two atoms, and each smaller cluster's in its own.", "notes_on_the_results": {"doubts": ["With 6 Zn a learned potential gave a lower structure that came too near its periodic image, such as an endless chain, so a larger cell may hold a lower and longer shape.", "The program questioned the state or energy of the flat cluster in HSE06+D3(BJ) (excitonic_instability) and the heaped cluster in HSE06+D3(BJ) (excitonic_instability)."]}, "run_times": ["relaxations with a learned potential, and not DFT, 5 runs (54 atoms): 1 to 22 s each on one shared H100.", "search for a cluster's structures on the learned potential PET-MAD-S v1.6.0 (54 atoms): 309 s on 8 vCPUs (AMD EPYC).", "search for a cluster's structures on the learned potential PET-OMat-S v1.0.0 (54 atoms): 235 s on 8 vCPUs (AMD EPYC).", "r²SCAN+rVV10 points of a first look at a cluster, in the DFT code, 6 runs (54 atoms): 11 to 16 s each on one H100.", "r²SCAN+rVV10 points of a first look at a cluster (first steps chosen on PET-MAD-S v1.6.0, corrected to them), in the DFT code, 6 runs (54 atoms): 18 to 21 s each on one H100.", "r²SCAN+rVV10 points of a first look at a cluster (first steps chosen on PET-OMat-S v1.0.0, corrected to them), in the DFT code, 8 runs (54 atoms): 17 to 29 s each on one H100.", "r²SCAN+rVV10 points that relax a cluster (first steps chosen on PET-MAD-S v1.6.0, corrected to them), in the DFT code, 2 runs (54 atoms): 15 to 18 s each on one H100.", "r²SCAN+rVV10 points that relax a cluster, in the DFT code, 3 runs (54 atoms): 10 to 11 s each on one H100.", "r²SCAN+rVV10 points that relax a cluster (first steps chosen on PET-OMat-S v1.0.0, corrected to them), in the DFT code (54 atoms): 17 s on one H100.", "r²SCAN+rVV10 points that relax a cluster, with the search for lower states (first steps chosen on PET-MAD-S v1.6.0, corrected to them), in the DFT code, 2 runs (54 atoms): 41 to 48 s each on one H100.", "r²SCAN+rVV10 points that relax a cluster, with the search for lower states, in the DFT code (54 atoms): 27 s on one H100.", "PBEsol points that relax a cluster, with the search for lower states (first steps chosen on PET-MAD-S v1.6.0, corrected to them), in the DFT code (54 atoms): 22 s on one H100.", "rev-vdW-DF2 points that relax a cluster, with the search for lower states (first steps chosen on PET-MAD-S v1.6.0, corrected to them), in the DFT code (54 atoms): 27 s on one H100.", "HSE06+D3(BJ) single point of a cluster on its slab, with the search for lower states, in the DFT code, 2 runs (54 atoms): 99 to 106 s each on one H100.", "r²SCAN+rVV10 single points of a cluster lifted off its slab, with the search for lower states, in the DFT code, 2 runs (6 atoms): 10 to 13 s each on one H100.", "PBEsol points that relax a cluster, with the search for lower states, in the DFT code (54 atoms): 16 s on one H100.", "rev-vdW-DF2 points that relax a cluster, with the search for lower states, in the DFT code (54 atoms): 20 s on one H100."]}